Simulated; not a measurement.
{"series": "Thermal ALD on Ir(211) from IrCp(CO)2", "what_changes": "the co-reactant", "about": "These values are gathered from the members' own records, and the series may have further members that aren't given here. A pair of members is compared in the methods that have both. The methods disagree on it if two put it in opposite orders, each by more than any stated margin, and it's otherwise too close to tell if one is within that margin. Signs are counted likewise. A percentage is null where the mean size is within the margin. Agreement between methods doesn't show that they're right.", "quantities": [{"quantity": "the lowest temperature at which the film grows, limited or not, in K", "methods_and_checks": ["Our own mean-field simulations of thermal ALD on one face of the film, every 25 °C from 50 to 650 °C, with rate constants from plane-wave DFT: rev-vdW-DF2's structures and vibrations, and each functional's single points. Doses are 10 Pa of the precursor for 2 s and 100 Pa of each co-reactant for 10 s. optB88-vdW is close kin to rev-vdW-DF2, and RPBE has no dispersion, which can give a molecule a false barrier to landing. The model has only the film's own surface and buries free carbon only where a quantity says so, so it can miss the decomposition that ends a real window. It assumes that by-products never return, so that an uphill cycle can run, that a dose of Si or B limits itself, and that just one layer of a compound film can react in a cycle, and mixes freely. It also assumes that H and a co-reactant's own species don't crowd the precursor's, though in DFT's layers they do. Many windows rest on that, so a note gives rev-vdW-DF2's value with shared crowding where it differs. Each cycle has its own list of steps, whose choice can change a carbon-bearing precursor's growth hundreds of times, and decide whether there is any. A full layer can jam, since a step's products need their whole size in it, which can give a false lack of growth. Growth can be very sensitive to those sizes: making one residue 7% smaller cut one cycle's a hundredfold, and giving fragments that differ only in H their own sizes, in place of one, moved some onsets by over 200 K, in several functionals alike. Growth counts as the film's where it's near its composition, the precursor doesn't go on depositing with its residues, and no one foreign solid stays favoured, with over one atom a nm² of its foreign elements on the face, through all the doses (in unlimited growth, the precursor's) of the last cycle, or of most of the last ones where they swing. One usually is after some dose, so a real film may be impure. Growth doesn't count as self-limited where a longer dose of the precursor, or of a co-reactant with Al or Zn, was found to raise the deposit steeply, to several layers. All four functionals put every checked deposition from a halide, a carbonyl or RuO4 too far uphill, by about half of its enthalpy's mean size, so a lack of growth, or etching, may be false even where they agree. This model missed our pass mark against published processes (70% of each outcome right, and temperatures within 50 K, better than guessing their median and 75% in order). So did an earlier version, whose cases guided its changes. It ran at its own doses, on flat faces, and is fitted to no case, but wasn't built blind to any. Growth counted, self-limited or not, at any temperature that the paper tried, unless one foreign solid stayed favoured. The figures are rev-vdW-DF2's. Its new cases are too few for a pass. Of 6 processes that grew the metal, it grew it in 3, but all of those are just old cases with one more dose. In 6 that grew an oxide or a nitride, it grew no metal, but nothing else either. For 7 precursors, its temperatures of decomposition were a mean 219 K from the published ones (42% of the absolute temperature; +162 K with its sign), or 120 K (23%; +40 K) if their carbon can become graphite, against 85 K for guessing their median. Many of the published ones are only upper bounds, and one is disputed. On the old cases, which are no test of the changes, it grew the metal in 19 of the 24 that did (RPBE in 4, and rev-vdW-DF2 in 2 if every adsorbate crowds every other), and wrongly in 3 of the 11 that didn't. It was off by 78 K (16%; +58 K) in 18 lowest reported temperatures of growth, against 47 K for guessing, and by 267 K (50%; +255 K) in 8 of decomposition, or 126 K (24%; +37 K) with graphite, against 86 K. Temperatures outside 50 to 650 °C count as those ends, and without graphite 9 of the 15 precursors didn't decompose below 650 °C. Most of the processes that grew the metal burn the ligands of Ru, Rh or Ir, and none confirms the model's growth from a chloride, or of a silicide or an aluminide. The model also missed our pass mark on published processes for Co, Cu, Ni, Pt, W and four nitrides, with no silicide or aluminide among them. They were listed beforehand, but the model was then changed after runs on closely related cycles, and a few weren't calculated. In rev-vdW-DF2 it grew the metal in 13 of 15 that did (7 if every adsorbate crowds every other, and 4 in RPBE), though two of those were only a Cu precursor's own decomposition. The count stayed at 13 until more of nitrogen's steps were added, which made it 14, but that came after these results had been seen, so the gain is no test. It grew the metal in just 2 of 12 more that had been set aside as poorer tests. It grew a conducting nitride in 2 of 10 that did, and only from 450 °C. Of 28 that gave an oxide, another nitride or nothing, it wrongly grew the conductor in 11 (4 with that crowding), and nothing in 14. With O₂ or O₃ as the only co-reactant, all 12 processes of Co, Cu, Ni and W really gave oxides, but it gave the metal in 7. It was off by a mean 122 K (23% of the absolute temperature; +89 K with its sign) in 11 lowest reported temperatures of growth, most of all on the nitrides, against 79 K for guessing their median. In 11 temperatures of decomposition, many only bounds and none on Cu or Ni, it was off by 264 K (51%; +264 K), or 135 K (26%; +84 K) with graphite, against 66 K. Those figures count as 650 °C the 2 that didn't grow below that, and the 7 that didn't decompose (1 with graphite)."], "members": [{"member": "CH3OH", "note": "None up to 923 K in rev-vdW-DF2, r²SCAN+rVV10, optB88-vdW and RPBE. The cycles already deposit from 748 K in rev-vdW-DF2 (solid C), 773 K in r²SCAN+rVV10 (solid C) and 723 K in optB88-vdW (solid C), and only the favouring of that solid keeps this from counting. How much of it would form wasn't calculated. In the model all sites are alike, and each fragment and top has the best place that was found, so on this face every site can act as the step's edge, and the terraces have no paths of their own. As the precursor lands, a ligand already lets go of much of its hold on the metal, so its binding includes that, and its first barriers aren't those of the whole molecule. Whether a search finds such a form is partly chance, and can make similar precursors' binding differ by over 2 eV. The precursor's carbon has no sink in the model's main runs, so any that stays shuts the face, and limits the growth by assumption. A lack of deposition by the precursor alone, or a window's upper end, is therefore no sign that it's stable. In the other limit, if its carbon can also become graphite with no barrier, which may be too easy, the precursor alone first goes on depositing at 425 °C in rev-vdW-DF2. Only bare C atoms and chains become graphite, so any other fragments can jam the face, and delay that by over 100 K. Growth counts as self-limited at 525 to 650 °C in rev-vdW-DF2; 550 and 650 °C in r²SCAN+rVV10, though it's unlimited at a lower temperature. Only thresholds tell the two apart, so it may still rise in step with the dose."}, {"member": "H2", "note": "Perhaps lower in optB88-vdW. At 250 °C rev-vdW-DF2 favours solid C after IrCp(CO)2, by 1.55 eV an atom. The model keeps such atoms on top, for another dose to remove, so a real film may be less pure, or that solid. In the model all sites are alike, and each fragment and top has the best place that was found, so on this face every site can act as the step's edge, and the terraces have no paths of their own. As the precursor lands, a ligand already lets go of much of its hold on the metal, so its binding includes that, and its first barriers aren't those of the whole molecule. Whether a search finds such a form is partly chance, and can make similar precursors' binding differ by over 2 eV. The precursor's carbon has no sink in the model's main runs, so any that stays shuts the face, and limits the growth by assumption. A lack of deposition by the precursor alone, or a window's upper end, is therefore no sign that it's stable. In the other limit, if its carbon can also become graphite with no barrier, which may be too easy, the precursor alone first goes on depositing at 425 °C in rev-vdW-DF2. Only bare C atoms and chains become graphite, so any other fragments can jam the face, and delay that by over 100 K. Growth counts as self-limited at 600 to 650 °C in rev-vdW-DF2; 650 °C in r²SCAN+rVV10; 600 to 650 °C in optB88-vdW, but may not be saturated, since at up to 100 K less the deposit rises steeply with a longer dose.", "rev-vdW-DF2": 348.0, "r²SCAN+rVV10": 373.0, "optB88-vdW": 323.0, "RPBE": 373.0}, {"member": "H2O", "note": "With shared crowding, 873 K. The cycles already deposit from 398 K in rev-vdW-DF2 (solid C), 373 K in optB88-vdW (solid C) and 548 K in RPBE (solid C), and only the favouring of that solid keeps this from counting. How much of it would form wasn't calculated. At 325 °C rev-vdW-DF2 favours solid C after IrCp(CO)2, by 1.30 eV an atom. The model keeps such atoms on top, for another dose to remove, so a real film may be less pure, or that solid. In the model all sites are alike, and each fragment and top has the best place that was found, so on this face every site can act as the step's edge, and the terraces have no paths of their own. As the precursor lands, a ligand already lets go of much of its hold on the metal, so its binding includes that, and its first barriers aren't those of the whole molecule. Whether a search finds such a form is partly chance, and can make similar precursors' binding differ by over 2 eV. The precursor's carbon has no sink in the model's main runs, so any that stays shuts the face, and limits the growth by assumption. A lack of deposition by the precursor alone, or a window's upper end, is therefore no sign that it's stable. In the other limit, if its carbon can also become graphite with no barrier, which may be too easy, the precursor alone first goes on depositing at 425 °C in rev-vdW-DF2. Only bare C atoms and chains become graphite, so any other fragments can jam the face, and delay that by over 100 K. Growth counts as self-limited at 625 to 650 °C in r²SCAN+rVV10; 600 to 650 °C in optB88-vdW, but may not be saturated, since at up to 100 K less the deposit rises steeply with a longer dose. ", "rev-vdW-DF2": 523.0, "r²SCAN+rVV10": 548.0, "optB88-vdW": 523.0, "RPBE": 598.0}, {"member": "HCOOH", "note": "None up to 923 K in RPBE. With shared crowding, 873 K. The cycles already deposit from 398 K in rev-vdW-DF2 (solid C), 648 K in r²SCAN+rVV10 (solid C), 398 K in optB88-vdW (solid C) and 723 K in RPBE (solid C), and only the favouring of that solid keeps this from counting. How much of it would form wasn't calculated. In the model all sites are alike, and each fragment and top has the best place that was found, so on this face every site can act as the step's edge, and the terraces have no paths of their own. As the precursor lands, a ligand already lets go of much of its hold on the metal, so its binding includes that, and its first barriers aren't those of the whole molecule. Whether a search finds such a form is partly chance, and can make similar precursors' binding differ by over 2 eV. The precursor's carbon has no sink in the model's main runs, so any that stays shuts the face, and limits the growth by assumption. A lack of deposition by the precursor alone, or a window's upper end, is therefore no sign that it's stable. In the other limit, if its carbon can also become graphite with no barrier, which may be too easy, the precursor alone first goes on depositing at 425 °C in rev-vdW-DF2. Only bare C atoms and chains become graphite, so any other fragments can jam the face, and delay that by over 100 K. Growth counts as self-limited at 600 to 650 °C in rev-vdW-DF2; 650 °C in r²SCAN+rVV10; 600 to 650 °C in optB88-vdW, but may not be saturated, since at up to 100 K less the deposit rises steeply with a longer dose. At 375 to 425 °C in rev-vdW-DF2; 375 to 400 °C in optB88-vdW the cycles don't settle, but swing, and their mean is given. Such swings need the model's uniform layer, and may not be real.", "rev-vdW-DF2": 698.0, "r²SCAN+rVV10": 723.0, "optB88-vdW": 698.0}, {"member": "N2H4", "note": "With shared crowding, 748 K. The cycles already deposit from 373 K in rev-vdW-DF2 (solid C), 398 K in r²SCAN+rVV10 (solid C), 373 K in optB88-vdW (solid C) and 398 K in RPBE (solid C), and only the favouring of that solid keeps this from counting. How much of it would form wasn't calculated. At 375 °C rev-vdW-DF2 favours solid C after IrCp(CO)2, by 1.42 eV an atom. The model keeps such atoms on top, for another dose to remove, so a real film may be less pure, or that solid. In the model all sites are alike, and each fragment and top has the best place that was found, so on this face every site can act as the step's edge, and the terraces have no paths of their own. As the precursor lands, a ligand already lets go of much of its hold on the metal, so its binding includes that, and its first barriers aren't those of the whole molecule. Whether a search finds such a form is partly chance, and can make similar precursors' binding differ by over 2 eV. The precursor's carbon has no sink in the model's main runs, so any that stays shuts the face, and limits the growth by assumption. A lack of deposition by the precursor alone, or a window's upper end, is therefore no sign that it's stable. In the other limit, if its carbon can also become graphite with no barrier, which may be too easy, the precursor alone first goes on depositing at 425 °C in rev-vdW-DF2. Only bare C atoms and chains become graphite, so any other fragments can jam the face, and delay that by over 100 K. Growth counts as self-limited at 600 to 650 °C in rev-vdW-DF2; 650 °C in r²SCAN+rVV10; 600 to 650 °C in optB88-vdW, but may not be saturated, since at up to 100 K less the deposit rises steeply with a longer dose. ", "rev-vdW-DF2": 623.0, "r²SCAN+rVV10": 673.0, "optB88-vdW": 598.0, "RPBE": 498.0}, {"member": "NH3", "note": "With shared crowding, 873 K. The cycles already deposit from 373 K in rev-vdW-DF2 (solid C), 598 K in r²SCAN+rVV10 (solid C), 373 K in optB88-vdW (solid C) and 448 K in RPBE (solid C), and only the favouring of that solid keeps this from counting. How much of it would form wasn't calculated. At 350 °C rev-vdW-DF2 favours solid C after IrCp(CO)2, by 1.45 eV an atom. The model keeps such atoms on top, for another dose to remove, so a real film may be less pure, or that solid. In the model all sites are alike, and each fragment and top has the best place that was found, so on this face every site can act as the step's edge, and the terraces have no paths of their own. As the precursor lands, a ligand already lets go of much of its hold on the metal, so its binding includes that, and its first barriers aren't those of the whole molecule. Whether a search finds such a form is partly chance, and can make similar precursors' binding differ by over 2 eV. The precursor's carbon has no sink in the model's main runs, so any that stays shuts the face, and limits the growth by assumption. A lack of deposition by the precursor alone, or a window's upper end, is therefore no sign that it's stable. In the other limit, if its carbon can also become graphite with no barrier, which may be too easy, the precursor alone first goes on depositing at 425 °C in rev-vdW-DF2. Only bare C atoms and chains become graphite, so any other fragments can jam the face, and delay that by over 100 K. Growth counts as self-limited at 600 to 650 °C in rev-vdW-DF2; 650 °C in r²SCAN+rVV10; 600 to 650 °C in optB88-vdW, but may not be saturated, since at up to 100 K less the deposit rises steeply with a longer dose. ", "rev-vdW-DF2": 573.0, "r²SCAN+rVV10": 623.0, "optB88-vdW": 573.0, "RPBE": 573.0}, {"member": "O2", "note": "None up to 923 K in RPBE. With shared crowding, none. At 375 °C rev-vdW-DF2 favours solid C after IrCp(CO)2, by 0.92 eV an atom; and IrO2 after O2, by 0.36 eV an atom. The model keeps such atoms on top, for another dose to remove, so a real film may be less pure, or that solid. In the model all sites are alike, and each fragment and top has the best place that was found, so on this face every site can act as the step's edge, and the terraces have no paths of their own. As the precursor lands, a ligand already lets go of much of its hold on the metal, so its binding includes that, and its first barriers aren't those of the whole molecule. Whether a search finds such a form is partly chance, and can make similar precursors' binding differ by over 2 eV. The precursor's carbon has no sink in the model's main runs, so any that stays shuts the face, and limits the growth by assumption. A lack of deposition by the precursor alone, or a window's upper end, is therefore no sign that it's stable. In the other limit, if its carbon can also become graphite with no barrier, which may be too easy, the precursor alone first goes on depositing at 425 °C in rev-vdW-DF2. Only bare C atoms and chains become graphite, so any other fragments can jam the face, and delay that by over 100 K. IrO2 or IrO3 leaves as fast as its vapour pressure in the model allows at 325 to 650 °C in rev-vdW-DF2; 500 to 650 °C in r²SCAN+rVV10; 325 to 650 °C in optB88-vdW. That rate is an upper bound, and the pressure can be several powers of ten off, so any etching, onset or end of growth there is unsure. At 250 °C in optB88-vdW the cycles don't settle, but swing, and their mean is given. Such swings need the model's uniform layer, and may not be real. Up to 400 °C the film is etched as IrO3 in only some functionals (100 to 400 °C in RPBE), so that may be their error. At 100 °C that gas's vapour pressure is about 1e-16 Pa in rev-vdW-DF2, 1e-25 Pa in r²SCAN+rVV10, 1e-17 Pa in optB88-vdW and 1e3 Pa in RPBE. In rev-vdW-DF2 at 125 to 475 °C the cycles leave over 1.5 units of adsorbed oxide on each nm². It's crowded by its footprint, a rough rule on which the growth can depend strongly.", "rev-vdW-DF2": 598.0, "r²SCAN+rVV10": 673.0, "optB88-vdW": 523.0}, {"member": "O2 and then H2", "note": "None up to 923 K in RPBE. The cycles already deposit from 348 K in rev-vdW-DF2 (solid C), 373 K in r²SCAN+rVV10 (solid C) and 323 K in optB88-vdW (solid C), and only the favouring of that solid keeps this from counting. How much of it would form wasn't calculated. At 300 °C rev-vdW-DF2 favours solid C after IrCp(CO)2, by 1.51 eV an atom; and IrO2 after O2, by 0.42 eV an atom. The model keeps such atoms on top, for another dose to remove, so a real film may be less pure, or that solid. In the model all sites are alike, and each fragment and top has the best place that was found, so on this face every site can act as the step's edge, and the terraces have no paths of their own. As the precursor lands, a ligand already lets go of much of its hold on the metal, so its binding includes that, and its first barriers aren't those of the whole molecule. Whether a search finds such a form is partly chance, and can make similar precursors' binding differ by over 2 eV. The precursor's carbon has no sink in the model's main runs, so any that stays shuts the face, and limits the growth by assumption. A lack of deposition by the precursor alone, or a window's upper end, is therefore no sign that it's stable. In the other limit, if its carbon can also become graphite with no barrier, which may be too easy, the precursor alone first goes on depositing at 425 °C in rev-vdW-DF2. Only bare C atoms and chains become graphite, so any other fragments can jam the face, and delay that by over 100 K. IrO2 or IrO3 leaves as fast as its vapour pressure in the model allows at 325 to 650 °C in rev-vdW-DF2; 500 to 650 °C in r²SCAN+rVV10; 325 to 650 °C in optB88-vdW. That rate is an upper bound, and the pressure can be several powers of ten off, so any etching, onset or end of growth there is unsure. Up to 400 °C the film is etched as IrO3 in only some functionals (100 to 400 °C in RPBE), so that may be their error. At 100 °C that gas's vapour pressure is about 1e-16 Pa in rev-vdW-DF2, 1e-25 Pa in r²SCAN+rVV10, 1e-17 Pa in optB88-vdW and 1e3 Pa in RPBE.", "rev-vdW-DF2": 373.0, "r²SCAN+rVV10": 548.0, "optB88-vdW": 373.0}, {"member": "O3", "note": "None up to 923 K in RPBE. With shared crowding, none. At 375 °C rev-vdW-DF2 favours solid C after IrCp(CO)2, by 0.92 eV an atom; and IrO2 after O3, by 0.92 eV an atom. The model keeps such atoms on top, for another dose to remove, so a real film may be less pure, or that solid. In the model all sites are alike, and each fragment and top has the best place that was found, so on this face every site can act as the step's edge, and the terraces have no paths of their own. As the precursor lands, a ligand already lets go of much of its hold on the metal, so its binding includes that, and its first barriers aren't those of the whole molecule. Whether a search finds such a form is partly chance, and can make similar precursors' binding differ by over 2 eV. The precursor's carbon has no sink in the model's main runs, so any that stays shuts the face, and limits the growth by assumption. A lack of deposition by the precursor alone, or a window's upper end, is therefore no sign that it's stable. In the other limit, if its carbon can also become graphite with no barrier, which may be too easy, the precursor alone first goes on depositing at 425 °C in rev-vdW-DF2. Only bare C atoms and chains become graphite, so any other fragments can jam the face, and delay that by over 100 K. IrO2 or IrO3 leaves as fast as its vapour pressure in the model allows at 325 and 400 to 650 °C in rev-vdW-DF2; 500 to 650 °C in r²SCAN+rVV10; 325 to 650 °C in optB88-vdW; 75 °C in RPBE. That rate is an upper bound, and the pressure can be several powers of ten off, so any etching, onset or end of growth there is unsure. At 225 to 250 °C in optB88-vdW the cycles don't settle, but swing, and their mean is given. Such swings need the model's uniform layer, and may not be real. Up to 400 °C the film is etched as IrO3 in only some functionals (50 to 400 °C in RPBE), so that may be their error. At 50 °C that gas's vapour pressure is about 1e-21 Pa in rev-vdW-DF2, 1e-30 Pa in r²SCAN+rVV10, 1e-22 Pa in optB88-vdW and 1e2 Pa in RPBE. In rev-vdW-DF2 at 50 to 100 and 175 to 475 °C the cycles leave over 1.5 units of adsorbed oxide on each nm². It's crowded by its footprint, a rough rule on which the growth can depend strongly. Near or below the simulated amounts of O*, DFT's layers rebuild the face or react, so their saturation is unsure, and a real face may go on reacting.", "rev-vdW-DF2": 598.0, "r²SCAN+rVV10": 673.0, "optB88-vdW": 523.0}, {"member": "O3 and then H2", "note": "None up to 923 K in RPBE. Perhaps lower in rev-vdW-DF2, r²SCAN+rVV10 and optB88-vdW. With shared crowding, 498 K. At 300 °C rev-vdW-DF2 favours solid C after IrCp(CO)2, by 1.51 eV an atom; and IrO2 after O3, by 1.06 eV an atom. The model keeps such atoms on top, for another dose to remove, so a real film may be less pure, or that solid. In the model all sites are alike, and each fragment and top has the best place that was found, so on this face every site can act as the step's edge, and the terraces have no paths of their own. As the precursor lands, a ligand already lets go of much of its hold on the metal, so its binding includes that, and its first barriers aren't those of the whole molecule. Whether a search finds such a form is partly chance, and can make similar precursors' binding differ by over 2 eV. The precursor's carbon has no sink in the model's main runs, so any that stays shuts the face, and limits the growth by assumption. A lack of deposition by the precursor alone, or a window's upper end, is therefore no sign that it's stable. In the other limit, if its carbon can also become graphite with no barrier, which may be too easy, the precursor alone first goes on depositing at 425 °C in rev-vdW-DF2. Only bare C atoms and chains become graphite, so any other fragments can jam the face, and delay that by over 100 K. IrO2 or IrO3 leaves as fast as its vapour pressure in the model allows at 325 and 400 to 650 °C in rev-vdW-DF2; 500 to 650 °C in r²SCAN+rVV10; 325 to 650 °C in optB88-vdW; 75 °C in RPBE. That rate is an upper bound, and the pressure can be several powers of ten off, so any etching, onset or end of growth there is unsure. Up to 400 °C the film is etched as IrO3 in only some functionals (50 to 400 °C in RPBE), so that may be their error. At 50 °C that gas's vapour pressure is about 1e-21 Pa in rev-vdW-DF2, 1e-30 Pa in r²SCAN+rVV10, 1e-22 Pa in optB88-vdW and 1e2 Pa in RPBE.", "rev-vdW-DF2": 323.0, "r²SCAN+rVV10": 323.0, "optB88-vdW": 323.0}], "agreement": {"margin": 25.0, "all methods but RPBE": {"on_each_member's_sign": {"agree": 9, "disagree": 0}, "on_each_pair's_order": {"agree": 25, "disagree": 2, "too_close_to_tell": 9}}, "all methods": {"on_each_member's_sign": {"agree": 9, "disagree": 0}, "on_each_pair's_order": {"agree": 23, "disagree": 4, "too_close_to_tell": 9}}, "r²SCAN+rVV10 against rev-vdW-DF2": {"on_each_member's_sign": {"agree": 9, "disagree": 0}, "on_each_pair's_order": {"agree": 28, "disagree": 0, "too_close_to_tell": 8}, "mean_difference": 55.6, "mean_absolute_difference_as_percent_of_the_mean_size": 10.7, "mean_absolute_difference_in_changes_between_members_as_percent_of_their_mean_size": 34.2}, "optB88-vdW against rev-vdW-DF2": {"on_each_member's_sign": {"agree": 9, "disagree": 0}, "on_each_pair's_order": {"agree": 26, "disagree": 0, "too_close_to_tell": 10}, "mean_difference": -22.2, "mean_absolute_difference_as_percent_of_the_mean_size": 4.3, "mean_absolute_difference_in_changes_between_members_as_percent_of_their_mean_size": 21.1}, "RPBE against rev-vdW-DF2": {"on_each_member's_sign": {"agree": 4, "disagree": 0}, "on_each_pair's_order": {"agree": 3, "disagree": 2, "too_close_to_tell": 1}, "mean_difference": -6.25, "mean_absolute_difference_as_percent_of_the_mean_size": 10.9, "mean_absolute_difference_in_changes_between_members_as_percent_of_their_mean_size": 71.4}}}, {"quantity": "the width of the film's window of self-limited growth up to 400 °C, in K (25 for each temperature in it)", "methods_and_checks": ["Our own mean-field simulations of thermal ALD on one face of the film, every 25 °C from 50 to 650 °C, with rate constants from plane-wave DFT: rev-vdW-DF2's structures and vibrations, and each functional's single points. Doses are 10 Pa of the precursor for 2 s and 100 Pa of each co-reactant for 10 s. optB88-vdW is close kin to rev-vdW-DF2, and RPBE has no dispersion, which can give a molecule a false barrier to landing. The model has only the film's own surface and buries free carbon only where a quantity says so, so it can miss the decomposition that ends a real window. It assumes that by-products never return, so that an uphill cycle can run, that a dose of Si or B limits itself, and that just one layer of a compound film can react in a cycle, and mixes freely. It also assumes that H and a co-reactant's own species don't crowd the precursor's, though in DFT's layers they do. Many windows rest on that, so a note gives rev-vdW-DF2's value with shared crowding where it differs. Each cycle has its own list of steps, whose choice can change a carbon-bearing precursor's growth hundreds of times, and decide whether there is any. A full layer can jam, since a step's products need their whole size in it, which can give a false lack of growth. Growth can be very sensitive to those sizes: making one residue 7% smaller cut one cycle's a hundredfold, and giving fragments that differ only in H their own sizes, in place of one, moved some onsets by over 200 K, in several functionals alike. Growth counts as the film's where it's near its composition, the precursor doesn't go on depositing with its residues, and no one foreign solid stays favoured, with over one atom a nm² of its foreign elements on the face, through all the doses (in unlimited growth, the precursor's) of the last cycle, or of most of the last ones where they swing. One usually is after some dose, so a real film may be impure. Growth doesn't count as self-limited where a longer dose of the precursor, or of a co-reactant with Al or Zn, was found to raise the deposit steeply, to several layers. All four functionals put every checked deposition from a halide, a carbonyl or RuO4 too far uphill, by about half of its enthalpy's mean size, so a lack of growth, or etching, may be false even where they agree. This model missed our pass mark against published processes (70% of each outcome right, and temperatures within 50 K, better than guessing their median and 75% in order). So did an earlier version, whose cases guided its changes. It ran at its own doses, on flat faces, and is fitted to no case, but wasn't built blind to any. Growth counted, self-limited or not, at any temperature that the paper tried, unless one foreign solid stayed favoured. The figures are rev-vdW-DF2's. Its new cases are too few for a pass. Of 6 processes that grew the metal, it grew it in 3, but all of those are just old cases with one more dose. In 6 that grew an oxide or a nitride, it grew no metal, but nothing else either. For 7 precursors, its temperatures of decomposition were a mean 219 K from the published ones (42% of the absolute temperature; +162 K with its sign), or 120 K (23%; +40 K) if their carbon can become graphite, against 85 K for guessing their median. Many of the published ones are only upper bounds, and one is disputed. On the old cases, which are no test of the changes, it grew the metal in 19 of the 24 that did (RPBE in 4, and rev-vdW-DF2 in 2 if every adsorbate crowds every other), and wrongly in 3 of the 11 that didn't. It was off by 78 K (16%; +58 K) in 18 lowest reported temperatures of growth, against 47 K for guessing, and by 267 K (50%; +255 K) in 8 of decomposition, or 126 K (24%; +37 K) with graphite, against 86 K. Temperatures outside 50 to 650 °C count as those ends, and without graphite 9 of the 15 precursors didn't decompose below 650 °C. Most of the processes that grew the metal burn the ligands of Ru, Rh or Ir, and none confirms the model's growth from a chloride, or of a silicide or an aluminide. The model also missed our pass mark on published processes for Co, Cu, Ni, Pt, W and four nitrides, with no silicide or aluminide among them. They were listed beforehand, but the model was then changed after runs on closely related cycles, and a few weren't calculated. In rev-vdW-DF2 it grew the metal in 13 of 15 that did (7 if every adsorbate crowds every other, and 4 in RPBE), though two of those were only a Cu precursor's own decomposition. The count stayed at 13 until more of nitrogen's steps were added, which made it 14, but that came after these results had been seen, so the gain is no test. It grew the metal in just 2 of 12 more that had been set aside as poorer tests. It grew a conducting nitride in 2 of 10 that did, and only from 450 °C. Of 28 that gave an oxide, another nitride or nothing, it wrongly grew the conductor in 11 (4 with that crowding), and nothing in 14. With O₂ or O₃ as the only co-reactant, all 12 processes of Co, Cu, Ni and W really gave oxides, but it gave the metal in 7. It was off by a mean 122 K (23% of the absolute temperature; +89 K with its sign) in 11 lowest reported temperatures of growth, most of all on the nitrides, against 79 K for guessing their median. In 11 temperatures of decomposition, many only bounds and none on Cu or Ni, it was off by 264 K (51%; +264 K), or 135 K (26%; +84 K) with graphite, against 66 K. Those figures count as 650 °C the 2 that didn't grow below that, and the 7 that didn't decompose (1 with graphite)."], "members": [{"member": "CH3OH", "note": "In the model all sites are alike, and each fragment and top has the best place that was found, so on this face every site can act as the step's edge, and the terraces have no paths of their own. As the precursor lands, a ligand already lets go of much of its hold on the metal, so its binding includes that, and its first barriers aren't those of the whole molecule. Whether a search finds such a form is partly chance, and can make similar precursors' binding differ by over 2 eV. The precursor's carbon has no sink in the model's main runs, so any that stays shuts the face, and limits the growth by assumption. A lack of deposition by the precursor alone, or a window's upper end, is therefore no sign that it's stable. In the other limit, if its carbon can also become graphite with no barrier, which may be too easy, the precursor alone first goes on depositing at 425 °C in rev-vdW-DF2. Only bare C atoms and chains become graphite, so any other fragments can jam the face, and delay that by over 100 K. Growth counts as self-limited at 525 to 650 °C in rev-vdW-DF2; 550 and 650 °C in r²SCAN+rVV10, though it's unlimited at a lower temperature. Only thresholds tell the two apart, so it may still rise in step with the dose.", "rev-vdW-DF2": 0.0, "r²SCAN+rVV10": 0.0, "optB88-vdW": 0.0, "RPBE": 0.0}, {"member": "H2", "note": "With shared crowding, 125 K. At 250 °C rev-vdW-DF2 favours solid C after IrCp(CO)2, by 1.55 eV an atom. The model keeps such atoms on top, for another dose to remove, so a real film may be less pure, or that solid. In the model all sites are alike, and each fragment and top has the best place that was found, so on this face every site can act as the step's edge, and the terraces have no paths of their own. As the precursor lands, a ligand already lets go of much of its hold on the metal, so its binding includes that, and its first barriers aren't those of the whole molecule. Whether a search finds such a form is partly chance, and can make similar precursors' binding differ by over 2 eV. The precursor's carbon has no sink in the model's main runs, so any that stays shuts the face, and limits the growth by assumption. A lack of deposition by the precursor alone, or a window's upper end, is therefore no sign that it's stable. In the other limit, if its carbon can also become graphite with no barrier, which may be too easy, the precursor alone first goes on depositing at 425 °C in rev-vdW-DF2. Only bare C atoms and chains become graphite, so any other fragments can jam the face, and delay that by over 100 K. Growth counts as self-limited at 600 to 650 °C in rev-vdW-DF2; 650 °C in r²SCAN+rVV10; 600 to 650 °C in optB88-vdW, but may not be saturated, since at up to 100 K less the deposit rises steeply with a longer dose.", "rev-vdW-DF2": 350.0, "r²SCAN+rVV10": 275.0, "optB88-vdW": 375.0, "RPBE": 300.0}, {"member": "H2O", "note": "With shared crowding, 0 K. At 325 °C rev-vdW-DF2 favours solid C after IrCp(CO)2, by 1.30 eV an atom. The model keeps such atoms on top, for another dose to remove, so a real film may be less pure, or that solid. In the model all sites are alike, and each fragment and top has the best place that was found, so on this face every site can act as the step's edge, and the terraces have no paths of their own. As the precursor lands, a ligand already lets go of much of its hold on the metal, so its binding includes that, and its first barriers aren't those of the whole molecule. Whether a search finds such a form is partly chance, and can make similar precursors' binding differ by over 2 eV. The precursor's carbon has no sink in the model's main runs, so any that stays shuts the face, and limits the growth by assumption. A lack of deposition by the precursor alone, or a window's upper end, is therefore no sign that it's stable. In the other limit, if its carbon can also become graphite with no barrier, which may be too easy, the precursor alone first goes on depositing at 425 °C in rev-vdW-DF2. Only bare C atoms and chains become graphite, so any other fragments can jam the face, and delay that by over 100 K. Growth counts as self-limited at 625 to 650 °C in r²SCAN+rVV10; 600 to 650 °C in optB88-vdW, but may not be saturated, since at up to 100 K less the deposit rises steeply with a longer dose. ", "rev-vdW-DF2": 175.0, "r²SCAN+rVV10": 150.0, "optB88-vdW": 175.0, "RPBE": 100.0}, {"member": "HCOOH", "note": "In the model all sites are alike, and each fragment and top has the best place that was found, so on this face every site can act as the step's edge, and the terraces have no paths of their own. As the precursor lands, a ligand already lets go of much of its hold on the metal, so its binding includes that, and its first barriers aren't those of the whole molecule. Whether a search finds such a form is partly chance, and can make similar precursors' binding differ by over 2 eV. The precursor's carbon has no sink in the model's main runs, so any that stays shuts the face, and limits the growth by assumption. A lack of deposition by the precursor alone, or a window's upper end, is therefore no sign that it's stable. In the other limit, if its carbon can also become graphite with no barrier, which may be too easy, the precursor alone first goes on depositing at 425 °C in rev-vdW-DF2. Only bare C atoms and chains become graphite, so any other fragments can jam the face, and delay that by over 100 K. Growth counts as self-limited at 600 to 650 °C in rev-vdW-DF2; 650 °C in r²SCAN+rVV10; 600 to 650 °C in optB88-vdW, but may not be saturated, since at up to 100 K less the deposit rises steeply with a longer dose. At 375 to 425 °C in rev-vdW-DF2; 375 to 400 °C in optB88-vdW the cycles don't settle, but swing, and their mean is given. Such swings need the model's uniform layer, and may not be real.", "rev-vdW-DF2": 0.0, "r²SCAN+rVV10": 0.0, "optB88-vdW": 0.0, "RPBE": 0.0}, {"member": "N2H4", "note": "With shared crowding, 0 K. At 375 °C rev-vdW-DF2 favours solid C after IrCp(CO)2, by 1.42 eV an atom. The model keeps such atoms on top, for another dose to remove, so a real film may be less pure, or that solid. In the model all sites are alike, and each fragment and top has the best place that was found, so on this face every site can act as the step's edge, and the terraces have no paths of their own. As the precursor lands, a ligand already lets go of much of its hold on the metal, so its binding includes that, and its first barriers aren't those of the whole molecule. Whether a search finds such a form is partly chance, and can make similar precursors' binding differ by over 2 eV. The precursor's carbon has no sink in the model's main runs, so any that stays shuts the face, and limits the growth by assumption. A lack of deposition by the precursor alone, or a window's upper end, is therefore no sign that it's stable. In the other limit, if its carbon can also become graphite with no barrier, which may be too easy, the precursor alone first goes on depositing at 425 °C in rev-vdW-DF2. Only bare C atoms and chains become graphite, so any other fragments can jam the face, and delay that by over 100 K. Growth counts as self-limited at 600 to 650 °C in rev-vdW-DF2; 650 °C in r²SCAN+rVV10; 600 to 650 °C in optB88-vdW, but may not be saturated, since at up to 100 K less the deposit rises steeply with a longer dose. ", "rev-vdW-DF2": 75.0, "r²SCAN+rVV10": 25.0, "optB88-vdW": 100.0, "RPBE": 200.0}, {"member": "NH3", "note": "With shared crowding, 0 K. At 350 °C rev-vdW-DF2 favours solid C after IrCp(CO)2, by 1.45 eV an atom. The model keeps such atoms on top, for another dose to remove, so a real film may be less pure, or that solid. In the model all sites are alike, and each fragment and top has the best place that was found, so on this face every site can act as the step's edge, and the terraces have no paths of their own. As the precursor lands, a ligand already lets go of much of its hold on the metal, so its binding includes that, and its first barriers aren't those of the whole molecule. Whether a search finds such a form is partly chance, and can make similar precursors' binding differ by over 2 eV. The precursor's carbon has no sink in the model's main runs, so any that stays shuts the face, and limits the growth by assumption. A lack of deposition by the precursor alone, or a window's upper end, is therefore no sign that it's stable. In the other limit, if its carbon can also become graphite with no barrier, which may be too easy, the precursor alone first goes on depositing at 425 °C in rev-vdW-DF2. Only bare C atoms and chains become graphite, so any other fragments can jam the face, and delay that by over 100 K. Growth counts as self-limited at 600 to 650 °C in rev-vdW-DF2; 650 °C in r²SCAN+rVV10; 600 to 650 °C in optB88-vdW, but may not be saturated, since at up to 100 K less the deposit rises steeply with a longer dose. ", "rev-vdW-DF2": 125.0, "r²SCAN+rVV10": 75.0, "optB88-vdW": 125.0, "RPBE": 125.0}, {"member": "O2", "note": "With shared crowding, 0 K. At 375 °C rev-vdW-DF2 favours solid C after IrCp(CO)2, by 0.92 eV an atom; and IrO2 after O2, by 0.36 eV an atom. The model keeps such atoms on top, for another dose to remove, so a real film may be less pure, or that solid. In the model all sites are alike, and each fragment and top has the best place that was found, so on this face every site can act as the step's edge, and the terraces have no paths of their own. As the precursor lands, a ligand already lets go of much of its hold on the metal, so its binding includes that, and its first barriers aren't those of the whole molecule. Whether a search finds such a form is partly chance, and can make similar precursors' binding differ by over 2 eV. The precursor's carbon has no sink in the model's main runs, so any that stays shuts the face, and limits the growth by assumption. A lack of deposition by the precursor alone, or a window's upper end, is therefore no sign that it's stable. In the other limit, if its carbon can also become graphite with no barrier, which may be too easy, the precursor alone first goes on depositing at 425 °C in rev-vdW-DF2. Only bare C atoms and chains become graphite, so any other fragments can jam the face, and delay that by over 100 K. IrO2 or IrO3 leaves as fast as its vapour pressure in the model allows at 325 to 650 °C in rev-vdW-DF2; 500 to 650 °C in r²SCAN+rVV10; 325 to 650 °C in optB88-vdW. That rate is an upper bound, and the pressure can be several powers of ten off, so any etching, onset or end of growth there is unsure. At 250 °C in optB88-vdW the cycles don't settle, but swing, and their mean is given. Such swings need the model's uniform layer, and may not be real. Up to 400 °C the film is etched as IrO3 in only some functionals (100 to 400 °C in RPBE), so that may be their error. At 100 °C that gas's vapour pressure is about 1e-16 Pa in rev-vdW-DF2, 1e-25 Pa in r²SCAN+rVV10, 1e-17 Pa in optB88-vdW and 1e3 Pa in RPBE. In rev-vdW-DF2 at 125 to 475 °C the cycles leave over 1.5 units of adsorbed oxide on each nm². It's crowded by its footprint, a rough rule on which the growth can depend strongly.", "rev-vdW-DF2": 100.0, "r²SCAN+rVV10": 25.0, "optB88-vdW": 175.0, "RPBE": 0.0}, {"member": "O2 and then H2", "note": "With shared crowding, 150 K. At 300 °C rev-vdW-DF2 favours solid C after IrCp(CO)2, by 1.51 eV an atom; and IrO2 after O2, by 0.42 eV an atom. The model keeps such atoms on top, for another dose to remove, so a real film may be less pure, or that solid. In the model all sites are alike, and each fragment and top has the best place that was found, so on this face every site can act as the step's edge, and the terraces have no paths of their own. As the precursor lands, a ligand already lets go of much of its hold on the metal, so its binding includes that, and its first barriers aren't those of the whole molecule. Whether a search finds such a form is partly chance, and can make similar precursors' binding differ by over 2 eV. The precursor's carbon has no sink in the model's main runs, so any that stays shuts the face, and limits the growth by assumption. A lack of deposition by the precursor alone, or a window's upper end, is therefore no sign that it's stable. In the other limit, if its carbon can also become graphite with no barrier, which may be too easy, the precursor alone first goes on depositing at 425 °C in rev-vdW-DF2. Only bare C atoms and chains become graphite, so any other fragments can jam the face, and delay that by over 100 K. IrO2 or IrO3 leaves as fast as its vapour pressure in the model allows at 325 to 650 °C in rev-vdW-DF2; 500 to 650 °C in r²SCAN+rVV10; 325 to 650 °C in optB88-vdW. That rate is an upper bound, and the pressure can be several powers of ten off, so any etching, onset or end of growth there is unsure. Up to 400 °C the film is etched as IrO3 in only some functionals (100 to 400 °C in RPBE), so that may be their error. At 100 °C that gas's vapour pressure is about 1e-16 Pa in rev-vdW-DF2, 1e-25 Pa in r²SCAN+rVV10, 1e-17 Pa in optB88-vdW and 1e3 Pa in RPBE.", "rev-vdW-DF2": 225.0, "r²SCAN+rVV10": 150.0, "optB88-vdW": 275.0, "RPBE": 0.0}, {"member": "O3", "note": "With shared crowding, 0 K. At 375 °C rev-vdW-DF2 favours solid C after IrCp(CO)2, by 0.92 eV an atom; and IrO2 after O3, by 0.92 eV an atom. The model keeps such atoms on top, for another dose to remove, so a real film may be less pure, or that solid. In the model all sites are alike, and each fragment and top has the best place that was found, so on this face every site can act as the step's edge, and the terraces have no paths of their own. As the precursor lands, a ligand already lets go of much of its hold on the metal, so its binding includes that, and its first barriers aren't those of the whole molecule. Whether a search finds such a form is partly chance, and can make similar precursors' binding differ by over 2 eV. The precursor's carbon has no sink in the model's main runs, so any that stays shuts the face, and limits the growth by assumption. A lack of deposition by the precursor alone, or a window's upper end, is therefore no sign that it's stable. In the other limit, if its carbon can also become graphite with no barrier, which may be too easy, the precursor alone first goes on depositing at 425 °C in rev-vdW-DF2. Only bare C atoms and chains become graphite, so any other fragments can jam the face, and delay that by over 100 K. IrO2 or IrO3 leaves as fast as its vapour pressure in the model allows at 325 and 400 to 650 °C in rev-vdW-DF2; 500 to 650 °C in r²SCAN+rVV10; 325 to 650 °C in optB88-vdW; 75 °C in RPBE. That rate is an upper bound, and the pressure can be several powers of ten off, so any etching, onset or end of growth there is unsure. At 225 to 250 °C in optB88-vdW the cycles don't settle, but swing, and their mean is given. Such swings need the model's uniform layer, and may not be real. Up to 400 °C the film is etched as IrO3 in only some functionals (50 to 400 °C in RPBE), so that may be their error. At 50 °C that gas's vapour pressure is about 1e-21 Pa in rev-vdW-DF2, 1e-30 Pa in r²SCAN+rVV10, 1e-22 Pa in optB88-vdW and 1e2 Pa in RPBE. In rev-vdW-DF2 at 50 to 100 and 175 to 475 °C the cycles leave over 1.5 units of adsorbed oxide on each nm². It's crowded by its footprint, a rough rule on which the growth can depend strongly. Near or below the simulated amounts of O*, DFT's layers rebuild the face or react, so their saturation is unsure, and a real face may go on reacting.", "rev-vdW-DF2": 100.0, "r²SCAN+rVV10": 25.0, "optB88-vdW": 175.0, "RPBE": 0.0}, {"member": "O3 and then H2", "note": "With shared crowding, 150 K. At 300 °C rev-vdW-DF2 favours solid C after IrCp(CO)2, by 1.51 eV an atom; and IrO2 after O3, by 1.06 eV an atom. The model keeps such atoms on top, for another dose to remove, so a real film may be less pure, or that solid. In the model all sites are alike, and each fragment and top has the best place that was found, so on this face every site can act as the step's edge, and the terraces have no paths of their own. As the precursor lands, a ligand already lets go of much of its hold on the metal, so its binding includes that, and its first barriers aren't those of the whole molecule. Whether a search finds such a form is partly chance, and can make similar precursors' binding differ by over 2 eV. The precursor's carbon has no sink in the model's main runs, so any that stays shuts the face, and limits the growth by assumption. A lack of deposition by the precursor alone, or a window's upper end, is therefore no sign that it's stable. In the other limit, if its carbon can also become graphite with no barrier, which may be too easy, the precursor alone first goes on depositing at 425 °C in rev-vdW-DF2. Only bare C atoms and chains become graphite, so any other fragments can jam the face, and delay that by over 100 K. IrO2 or IrO3 leaves as fast as its vapour pressure in the model allows at 325 and 400 to 650 °C in rev-vdW-DF2; 500 to 650 °C in r²SCAN+rVV10; 325 to 650 °C in optB88-vdW; 75 °C in RPBE. That rate is an upper bound, and the pressure can be several powers of ten off, so any etching, onset or end of growth there is unsure. Up to 400 °C the film is etched as IrO3 in only some functionals (50 to 400 °C in RPBE), so that may be their error. At 50 °C that gas's vapour pressure is about 1e-21 Pa in rev-vdW-DF2, 1e-30 Pa in r²SCAN+rVV10, 1e-22 Pa in optB88-vdW and 1e2 Pa in RPBE.", "rev-vdW-DF2": 225.0, "r²SCAN+rVV10": 175.0, "optB88-vdW": 350.0, "RPBE": 0.0}], "agreement": {"margin": 25.0, "all methods but RPBE": {"on_each_member's_sign": {"agree": 5, "disagree": 0, "too_close_to_tell": 5}, "on_each_pair's_order": {"agree": 26, "disagree": 2, "too_close_to_tell": 17}}, "all methods": {"on_each_member's_sign": {"agree": 3, "disagree": 0, "too_close_to_tell": 7}, "on_each_pair's_order": {"agree": 12, "disagree": 12, "too_close_to_tell": 21}}, "r²SCAN+rVV10 against rev-vdW-DF2": {"on_each_member's_sign": {"agree": 5, "disagree": 0, "too_close_to_tell": 5}, "on_each_pair's_order": {"agree": 30, "disagree": 0, "too_close_to_tell": 15}, "mean_difference": -47.5, "mean_absolute_difference_as_percent_of_the_mean_size": 34.5, "mean_absolute_difference_in_changes_between_members_as_percent_of_their_mean_size": 26.6}, "optB88-vdW against rev-vdW-DF2": {"on_each_member's_sign": {"agree": 8, "disagree": 0, "too_close_to_tell": 2}, "on_each_pair's_order": {"agree": 34, "disagree": 0, "too_close_to_tell": 11}, "mean_difference": 37.5, "mean_absolute_difference_as_percent_of_the_mean_size": 27.3, "mean_absolute_difference_in_changes_between_members_as_percent_of_their_mean_size": 38.0}, "RPBE against rev-vdW-DF2": {"on_each_member's_sign": {"agree": 4, "disagree": 0, "too_close_to_tell": 6}, "on_each_pair's_order": {"agree": 17, "disagree": 8, "too_close_to_tell": 20}, "mean_difference": -65.0, "mean_absolute_difference_as_percent_of_the_mean_size": 65.5, "mean_absolute_difference_in_changes_between_members_as_percent_of_their_mean_size": 96.9}}}]}